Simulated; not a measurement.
{"material": "R-3m Bi(0001) on I-42d ZnGeP₂(110)", "family": "metals on semiconductors and insulators", "design": {"substrate": "ZnGeP2", "film": "Bi", "fit": 1}, "method": "One abrupt interface between two stoichiometric slabs in vacuum, at 0 K, with the film strained to the substrate. Indices are on the axes of each space group's standard setting. Each crystal was relaxed beforehand in r²SCAN+rVV10 in VASP. The learned potential PET-MAD ranked its faces and endings, and with D3 chose the arrangement, and but for magnetic metals and some other magnets set the film's thinning and inner displacements and each slab's far face, which DFT holds as they are. r²SCAN+rVV10 in our DFT code (PAW, 480 eV, dipole correction) relaxed up to 6 Å on each side of the interface, and the same atoms of each slab alone, for up to three pairs of endings. The values are those of the pair with the highest work of separation less the cost of its two cuts, which is the potential's less what the bare slabs gain in DFT. Band edges are those of the unstrained bulk crystals in HSE06, plus any spin–orbit shift from r²SCAN in VASP, lined up by the atoms' potentials in each slab's middle, and followed to the interface along any field there.", "check_against_measurements": {"summary": "The barriers were compared with published measurements on 249 pairs, whatever face was measured and with a pair's two barriers related by its measured gap, and were 0.45 eV off for electrons and 0.53 for holes (root mean square), with the largest misses on wide gaps. Their differences between two substrates under one metal beat predicting none, though for electrons only narrowly without the gaps of over 5 eV, but those between two metals on one substrate didn't: they were 0.44 eV off against 0.38, though 70% of those measured at 0.2 eV or more had the right sign. The works were compared with those of 62 pairs, mostly from liquid drops on ceramics or glass and then raised by 28% (the median by which the solid metals' calculated surface energies exceed their liquids' measured surface tensions), and were 0.76 J/m² too high on average, most of all on nitrides, SiC and diamond, and their differences were worse than predicting none (1.04 against 0.54 J/m²). The dipole is unchecked. Where two metals' barriers were calculated to differ by 0.65 eV or more, the measured difference was typically a third of that, so a ranking of metals is the calculation's, and may not hold in real contacts. The 25 electron barriers that were calculated at 0.6 eV or less, with 1.5 eV or more for holes, were 0.5 eV too low on average. About a fifth of the library was added after this comparison: most of its magnets, ordered alloys and semimetals, every crystal of over 24 atoms, and those with Pr, Nd or a noble gas. Eleven electron barriers with those metals, seven of them Cr's, were then 0.77 eV off, or 0.43 without Cr on BN, which was 2.2 eV too low. Three more were stopped unfinished.", "properties": {"electron barrier": {"bar": "missed, with an error in a change of substrate of 0.63 eV, against a bar of 0.40 and 1.31 for predicting no change", "least_change_taken_as_resolved": "0.65 eV"}, "hole barrier": {"bar": "missed, with an error in a change of substrate of 0.80 eV, against a bar of 0.40 and 1.71 for predicting no change", "least_change_taken_as_resolved": "0.8 eV"}}, "failed": {"a barrier's change between two metals on one substrate": "an error of 0.44 eV, against a bar of 0.40 and 0.38 for predicting no change", "work of separation": "an error in a change of 1.04 J/m², against a bar of 0.45 and 0.54 for predicting no change"}}, "known_limit": "Against measurements of liquid metals on crystals with a gap, this method's works of separation did worse than predicting no change. They are those of ideal, clean faces, and can be many times the measured ones, above all on diamond, SiC and nitrides. Our DFT code often warns that a k-mesh, which is shifted off Γ, lacks the crystal's symmetry. For 107 bulk crystals with that warning, the HSE06 gaps were within 0.1 eV of VASP's. Its effect on the slabs is untested.", "warnings": ["Nothing tests how far the two crystals would react in time, or whether this interface could be grown. Other faces, endings or oxygen contents can give very different values."], "caution": "Some of these results are doubtful; see the notes after them.", "substrate": {"formula": "ZnGeP2", "space_group": "I-42d", "lattice_lengths_A": [5.432, 5.432, 10.681], "face": "(110)", "cells_in_the_ending": 1, "outer_planes_before_relaxing": "ZnGeP₂, ZnGeP₂ at 1.9 Å", "on_the_relaxed_bare_face": "each element's outermost atom lies at a depth of 0.0 Å for P, 0.7 Å for Zn and 0.7 Å for Ge", "hse06_gap_eV": 1.87, "r2scan_rvv10_gap_without_spin_orbit_coupling_eV": 1.39, "spin_orbit_coupling_included": true, "bare_ionisation_energy_eV": 5.69, "bare_electron_affinity_eV": 3.83}, "film": {"formula": "Bi", "space_group": "R-3m", "lattice_lengths_A": [4.524, 4.524, 12.052], "face": "(0001)", "cells_in_the_ending": 1, "outer_planes_before_relaxing": "Bi, Bi at 1.6 Å", "note": "The lattice lengths are the unstrained crystal's, and the bare levels the strained film's.", "bare_work_function_eV": 4.04}, "fit": "7 cells of Bi(0001) on 3 of ZnGeP₂(110), with [10-10] along [1-10], in 123.1 Å² and 186 atoms; the film is strained by +1.2% and −1.9% in the plane and +0.8% along its normal", "values": {"electron_barrier_eV": 1.31, "hole_barrier_eV": 0.56, "work_of_separation_J_per_m2": 0.47, "shortest_distance_across_A": 2.87, "interface_dipole_eV": -1.09}, "standard_errors": {"electron_barrier_eV": 0.08, "hole_barrier_eV": 0.08, "interface_dipole_eV": 0.08}, "definitions": {"electron_barrier_eV": "The substrate's conduction edge less the Fermi level.", "hole_barrier_eV": "The Fermi level less the substrate's valence edge.", "work_of_separation_J_per_m2": "The energy to part the interface into two relaxed slabs, with the film still strained.", "shortest_distance_across_A": "The shortest distance between an atom of the substrate and one of the film.", "interface_dipole_eV": "How far joining raises the film's levels against the substrate's, from where a common vacuum level puts them.", "standard_errors": "Rough allowances for tied endings, a field in a slab, charge in r²SCAN's bands or a semimetal's gap on the k-mesh. They aren't statistical, and leave out the method's own error."}, "search": ["the learned potential PET-MAD, with D3's dispersion, relaxed 32 placings, and has a work of separation of 0.50 J/m² for this one", "ZnGeP₂ ends, before relaxing and in one cell of its face, in ZnGeP₂, ZnGeP₂ at 1.9 Å", "Bi ends, before relaxing and in one cell of its face, in Bi, Bi at 1.6 Å"], "other_endings": [], "bonding": "shortest distance across 2.87 Å (Bi–P, the film's atom first); contacts within 1.17 times their covalent radii and 0.7 Å of both atoms' shortest: Bi–P 0.8 per nm² at 2.87 Å, Bi–Ge 2.4 per nm² at 2.92–3.02 Å, Bi–Zn 0.8 per nm² at 2.92 Å", "structure": {"cell_A": [[4.486, 6.237, 0.0], [-15.25, 6.237, 0.0], [0.0, 0.0, 48.0]], "symbols": "P Zn Ge P P Zn Ge P P Zn Ge P P Zn Ge P P Zn Ge P P Zn Ge P P Zn Ge P P Zn Ge P P Zn Ge P P Zn Ge P P Zn Ge P P Zn Ge P P Zn Ge P P Zn Ge P P Zn Ge P P Zn Ge P P Zn Ge P P Zn Ge P P Zn Ge P P Zn Ge P P Zn Ge P P Zn Ge P P Zn Ge P P Zn Ge P P Zn Ge P P Zn Ge P P Zn Ge P P Zn Ge P P Zn Ge P P Zn Ge P P Zn Ge P P Zn Ge P P Zn Ge P P Zn Ge P P Zn Ge P P Zn Ge P Bi Bi Bi Bi Bi Bi Bi Bi Bi Bi Bi Bi Bi Bi Bi Bi Bi Bi Bi Bi Bi Bi Bi Bi Bi Bi Bi Bi Bi Bi Bi Bi Bi Bi Bi Bi Bi Bi Bi Bi Bi Bi", "substrate_atoms": 144, "positions_from_the_learned_potential_A": [[-5.49, 8.64, 7.08], [-10.05, 9.51, 7.79], [-5.65, 6.55, 7.81], [-9.78, 11.82, 7.32], [-10.89, 5.44, 9.31], [-6.38, 9.32, 9.22], [-8.7, 6.24, 9.31], [-8.63, 8.58, 9.37], [-9.71, 11.7, 11.24], [-5.4, 6.23, 11.27], [-9.72, 9.37, 11.27], [-5.34, 8.59, 11.25], [-8.62, 8.59, 13.16], [-8.67, 6.24, 13.18], [-6.43, 9.36, 13.18], [-10.89, 5.44, 13.2], [-5.35, 8.56, 15.08], [-9.72, 9.36, 15.1], [-5.38, 6.24, 15.1], [-9.67, 11.71, 15.12], [-10.87, 5.47, 17.0], [-6.43, 9.36, 17.02], [-8.67, 6.24, 17.02], [-8.64, 8.56, 17.04], [-9.69, 11.68, 18.92], [-5.38, 6.24, 18.94], [-9.72, 9.36, 18.94], [-5.34, 8.59, 18.96], [-8.62, 8.59, 20.85], [-8.67, 6.24, 20.86], [-6.43, 9.36, 20.86], [-10.89, 5.44, 20.88], [-5.35, 8.56, 22.77], [-9.72, 9.36, 22.78], [-5.38, 6.24, 22.78], [-9.67, 11.71, 22.8], [-10.89, 5.48, 24.7], [-6.48, 9.38, 24.65], [-8.68, 6.24, 24.7], [-8.67, 8.56, 24.71], [-9.67, 11.67, 26.6], [-11.94, 6.19, 26.71], [-9.7, 9.34, 26.66], [-5.36, 8.57, 26.52], [-8.63, 8.64, 28.61], [-8.92, 6.32, 28.35], [-6.33, 9.25, 28.49], [-10.99, 5.3, 28.67], [-12.07, 8.64, 7.08], [-1.38, 3.27, 7.79], [-12.23, 6.55, 7.81], [-1.11, 5.59, 7.32], [2.27, 5.44, 9.31], [-12.96, 9.32, 9.22], [4.45, 6.24, 9.31], [0.05, 2.34, 9.37], [-1.04, 5.46, 11.24], [-11.98, 6.23, 11.27], [-1.04, 3.13, 11.27], [-11.92, 8.59, 11.25], [0.05, 2.35, 13.16], [-15.25, 6.24, 13.18], [2.24, 3.12, 13.18], [2.27, 5.44, 13.2], [-11.93, 8.56, 15.08], [-1.05, 3.12, 15.1], [-11.96, 6.24, 15.1], [-1.0, 5.47, 15.12], [2.29, 5.47, 17.0], [-13.01, 9.36, 17.02], [-15.25, 6.24, 17.02], [0.03, 2.33, 17.04], [-1.02, 5.44, 18.92], [-11.96, 6.24, 18.94], [-1.05, 3.12, 18.94], [-11.91, 8.59, 18.96], [0.05, 2.35, 20.85], [0.0, 0.0, 20.86], [-13.01, 9.36, 20.86], [2.27, 5.44, 20.88], [-11.93, 8.56, 22.77], [-1.05, 3.12, 22.78], [-11.96, 6.24, 22.78], [-1.0, 5.47, 22.8], [2.29, 5.48, 24.72], [-12.99, 9.35, 24.74], [0.0, 0.01, 24.7], [0.03, 2.34, 24.71], [-0.99, 5.47, 26.58], [1.23, 6.26, 26.71], [-1.06, 3.14, 26.63], [-11.9, 8.55, 26.7], [-0.04, 2.43, 28.58], [4.13, 6.36, 28.14], [2.17, 3.22, 28.49], [2.08, 5.49, 28.77], [-3.4, 2.4, 7.08], [-7.96, 3.27, 7.79], [0.93, 6.55, 7.81], [-7.69, 5.59, 7.32], [-4.31, 5.44, 9.31], [-4.29, 3.08, 9.22], [-2.12, 6.24, 9.31], [-2.05, 8.58, 9.37], [-7.62, 5.46, 11.24], [1.18, 6.23, 11.27], [-7.62, 3.13, 11.27], [-3.25, 2.36, 11.25], [-2.05, 8.59, 13.16], [-2.09, 6.24, 13.18], [-4.34, 3.12, 13.18], [-4.31, 5.44, 13.2], [-3.26, 2.33, 15.08], [-3.14, 9.36, 15.1], [1.2, 6.24, 15.1], [-7.58, 5.47, 15.12], [-4.29, 5.47, 17.0], [-4.34, 3.12, 17.02], [-2.09, 6.24, 17.02], [-2.06, 8.56, 17.04], [-7.6, 5.44, 18.92], [1.2, 6.24, 18.94], [-3.14, 9.36, 18.94], [-3.24, 2.35, 18.96], [-2.05, 8.59, 20.85], [-2.09, 6.24, 20.86], [-4.34, 3.12, 20.86], [-4.31, 5.44, 20.88], [-3.26, 2.33, 22.77], [-3.14, 9.36, 22.78], [1.2, 6.24, 22.78], [-7.58, 5.47, 22.8], [-4.28, 5.44, 24.66], [-4.32, 3.09, 24.73], [-2.09, 6.25, 24.69], [-2.05, 8.57, 24.69], [-7.6, 5.45, 26.61], [-5.37, 6.24, 26.58], [-3.18, 9.35, 26.57], [-3.27, 2.37, 26.74], [-2.21, 8.68, 28.55], [-2.35, 6.34, 28.23], [-4.55, 3.38, 28.45], [-4.5, 5.64, 28.65], [-1.74, 7.94, 40.92], [-7.36, 4.05, 39.31], [-4.4, 8.16, 36.76], [-1.81, 7.83, 35.17], [-7.04, 8.5, 32.63], [-4.66, 8.1, 30.77], [-9.95, 4.37, 40.92], [-11.07, 6.73, 39.31], [-8.12, 10.83, 36.76], [-10.0, 4.29, 35.13], [-10.81, 11.13, 32.77], [-8.19, 10.89, 30.93], [-5.85, 6.15, 40.92], [-6.97, 8.51, 39.31], [-8.5, 6.38, 36.76], [-5.92, 6.07, 35.13], [-11.08, 6.52, 32.73], [-8.46, 6.26, 31.21], [-13.66, 7.04, 40.92], [0.46, 3.16, 39.31], [-1.07, 1.03, 36.76], [-13.75, 6.95, 35.15], [0.67, 7.28, 32.82], [-1.24, 0.94, 31.2], [-9.56, 8.83, 40.92], [-10.69, 11.18, 39.31], [-12.22, 9.05, 36.76], [-9.63, 8.73, 35.16], [0.32, 3.09, 32.69], [-12.28, 8.93, 31.22], [-2.13, 3.48, 40.92], [-3.26, 5.84, 39.31], [-4.79, 3.7, 36.76], [-2.22, 3.46, 35.1], [-7.55, 3.79, 32.66], [-4.74, 3.47, 31.33], [1.97, 5.26, 40.92], [0.85, 7.62, 39.31], [-0.69, 5.49, 36.76], [1.95, 5.15, 35.14], [-3.24, 5.71, 32.66], [-0.75, 5.37, 30.93]], "relaxed_positions_A": [[-5.49, 8.64, 7.08], [-10.05, 9.51, 7.79], [-5.65, 6.55, 7.81], [-9.78, 11.82, 7.32], [-10.89, 5.44, 9.31], [-6.38, 9.32, 9.22], [-8.7, 6.24, 9.31], [-8.63, 8.58, 9.37], [-9.71, 11.7, 11.24], [-5.4, 6.23, 11.27], [-9.72, 9.37, 11.27], [-5.34, 8.59, 11.25], [-8.62, 8.59, 13.16], [-8.67, 6.24, 13.18], [-6.43, 9.36, 13.18], [-10.89, 5.44, 13.2], [-5.35, 8.56, 15.08], [-9.72, 9.36, 15.1], [-5.38, 6.24, 15.1], [-9.67, 11.71, 15.12], [-10.87, 5.47, 17.0], [-6.43, 9.36, 17.02], [-8.67, 6.24, 17.02], [-8.64, 8.56, 17.04], [-9.69, 11.68, 18.92], [-5.38, 6.24, 18.94], [-9.72, 9.36, 18.94], [-5.34, 8.59, 18.96], [-8.62, 8.59, 20.85], [-8.67, 6.24, 20.86], [-6.43, 9.36, 20.86], [-10.89, 5.44, 20.88], [-5.35, 8.56, 22.77], [-9.72, 9.36, 22.78], [-5.38, 6.24, 22.78], [-9.67, 11.71, 22.8], [-10.88, 5.48, 24.7], [-6.48, 9.38, 24.65], [-8.67, 6.24, 24.7], [-8.67, 8.56, 24.72], [-9.67, 11.67, 26.59], [-11.94, 6.18, 26.71], [-9.69, 9.33, 26.68], [-5.38, 8.56, 26.53], [-8.63, 8.65, 28.64], [-8.94, 6.34, 28.32], [-6.33, 9.27, 28.51], [-11.0, 5.33, 28.7], [-12.07, 8.64, 7.08], [-1.38, 3.27, 7.79], [-12.23, 6.55, 7.81], [-1.11, 5.59, 7.32], [2.27, 5.44, 9.31], [-12.96, 9.32, 9.22], [4.45, 6.24, 9.31], [0.05, 2.34, 9.37], [-1.04, 5.46, 11.24], [-11.98, 6.23, 11.27], [-1.04, 3.13, 11.27], [-11.92, 8.59, 11.25], [0.05, 2.35, 13.16], [-15.25, 6.24, 13.18], [2.24, 3.12, 13.18], [2.27, 5.44, 13.2], [-11.93, 8.56, 15.08], [-1.05, 3.12, 15.1], [-11.96, 6.24, 15.1], [-1.0, 5.47, 15.12], [2.29, 5.47, 17.0], [-13.01, 9.36, 17.02], [-15.25, 6.24, 17.02], [0.03, 2.33, 17.04], [-1.02, 5.44, 18.92], [-11.96, 6.24, 18.94], [-1.05, 3.12, 18.94], [-11.91, 8.59, 18.96], [0.05, 2.35, 20.85], [0.0, 0.0, 20.86], [-13.01, 9.36, 20.86], [2.27, 5.44, 20.88], [-11.93, 8.56, 22.77], [-1.05, 3.12, 22.78], [-11.96, 6.24, 22.78], [-1.0, 5.47, 22.8], [2.29, 5.48, 24.72], [-13.0, 9.35, 24.73], [0.0, 0.01, 24.69], [0.02, 2.34, 24.73], [-1.0, 5.46, 26.6], [1.23, 6.24, 26.7], [-1.07, 3.13, 26.65], [-11.89, 8.54, 26.69], [-0.03, 2.43, 28.61], [4.15, 6.36, 28.14], [2.14, 3.26, 28.42], [2.1, 5.51, 28.79], [-3.4, 2.4, 7.08], [-7.96, 3.27, 7.79], [0.93, 6.55, 7.81], [-7.69, 5.59, 7.32], [-4.31, 5.44, 9.31], [-4.29, 3.08, 9.22], [-2.12, 6.24, 9.31], [-2.05, 8.58, 9.37], [-7.62, 5.46, 11.24], [1.18, 6.23, 11.27], [-7.62, 3.13, 11.27], [-3.25, 2.36, 11.25], [-2.05, 8.59, 13.16], [-2.09, 6.24, 13.18], [-4.34, 3.12, 13.18], [-4.31, 5.44, 13.2], [-3.26, 2.33, 15.08], [-3.14, 9.36, 15.1], [1.2, 6.24, 15.1], [-7.58, 5.47, 15.12], [-4.29, 5.47, 17.0], [-4.34, 3.12, 17.02], [-2.09, 6.24, 17.02], [-2.06, 8.56, 17.04], [-7.6, 5.44, 18.92], [1.2, 6.24, 18.94], [-3.14, 9.36, 18.94], [-3.24, 2.35, 18.96], [-2.05, 8.59, 20.85], [-2.09, 6.24, 20.86], [-4.34, 3.12, 20.86], [-4.31, 5.44, 20.88], [-3.26, 2.33, 22.77], [-3.14, 9.36, 22.78], [1.2, 6.24, 22.78], [-7.58, 5.47, 22.8], [-4.28, 5.45, 24.68], [-4.33, 3.1, 24.72], [-2.09, 6.25, 24.69], [-2.06, 8.57, 24.71], [-7.6, 5.44, 26.61], [-5.37, 6.23, 26.6], [-3.2, 9.34, 26.6], [-3.27, 2.36, 26.72], [-2.21, 8.69, 28.6], [-2.38, 6.36, 28.21], [-4.57, 3.39, 28.39], [-4.51, 5.64, 28.71], [-1.73, 7.98, 40.93], [-7.34, 4.1, 39.32], [-4.39, 8.2, 36.76], [-1.8, 7.87, 35.17], [-7.04, 8.54, 32.64], [-4.66, 8.1, 30.75], [-9.93, 4.41, 40.93], [-11.06, 6.77, 39.32], [-8.11, 10.87, 36.76], [-10.0, 4.32, 35.16], [-10.88, 11.15, 32.67], [-8.2, 10.9, 30.93], [-5.83, 6.19, 40.93], [-6.96, 8.55, 39.32], [-8.49, 6.42, 36.76], [-5.9, 6.1, 35.12], [-11.09, 6.55, 32.74], [-8.47, 6.29, 31.21], [-13.65, 7.09, 40.93], [0.47, 3.2, 39.32], [-1.06, 1.07, 36.76], [-13.74, 6.99, 35.16], [0.63, 7.31, 32.86], [-1.31, 1.03, 31.2], [-9.55, 8.87, 40.93], [-10.67, 11.22, 39.32], [-12.21, 9.09, 36.76], [-9.62, 8.77, 35.15], [0.36, 3.08, 32.72], [-12.28, 8.91, 31.17], [-2.12, 3.52, 40.93], [-3.24, 5.88, 39.32], [-4.77, 3.74, 36.76], [-2.21, 3.5, 35.09], [-7.57, 3.8, 32.65], [-4.79, 3.48, 31.32], [1.99, 5.3, 40.93], [0.86, 7.66, 39.32], [-0.67, 5.53, 36.76], [1.96, 5.18, 35.14], [-3.24, 5.72, 32.63], [-0.69, 5.35, 30.94]], "largest_force_eV_per_A": 0.019}, "notes_on_the_results": {"warnings": ["Bi has few states at its Fermi level, which its faces, strain or doping can therefore move, and it's calculated without spin–orbit coupling. On this k-mesh its slab shows a gap of 0.16 eV, within which that level is unsure, and the standard errors allow half of it."]}, "run_times": ["structure search with the learned potential PET-MAD and D3 (186 atoms): 363 s on 16 vCPUs (AMD EPYC).", "r²SCAN+rVV10 potentials and edges of a bulk crystal in our DFT code (8 atoms): 5 s on 16 vCPUs (AMD EPYC).", "HSE06 band edges of a bulk crystal in our DFT code (8 atoms): 21 s on 16 vCPUs (AMD EPYC).", "r²SCAN+rVV10 relaxation of a slab in our DFT code, 3 runs (42 to 186 atoms): 42 to 567 s each on 16 vCPUs (AMD EPYC).", "r²SCAN+rVV10 single point of a slab in our DFT code (186 atoms): 209 s on 60 vCPUs (AMD EPYC).", "r²SCAN+rVV10 single point of a slab in our DFT code, 2 runs (42 to 144 atoms): 23 to 261 s each on 16 vCPUs (AMD EPYC)."]}